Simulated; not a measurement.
{"reaction": "Si(CH3)2(N(CH3)2)2 + Si(NH2)4 → Si(CH3)2(NH2)(N(CH3)2) + Si(NH2)3(N(CH3)2)", "site": "Si(NH2)4 stands for an amino group. The surface is silicon nitride.", "what": "Exchange. It breaks Si–N and Si–N, and makes Si–N and Si–N.", "about": "In area-selective deposition, unwanted growth often starts at a few sites or flaws of the surface that should stay bare. This is one first reaction at such a site, of a precursor, a fragment of one, an inhibitor, a co-reactant or a by-product. The second reactant is a small molecule that stands for one site of a surface, and its other groups only cap the bonds that would go on into the solid. It's free in the gas, so it lacks the solid's stiffness, crowding and neighbouring sites, and a cap that bends round and binds can set a value or a trend. Each molecule is taken as a monomer, though some dimerise, as many of Al's do. The entropies and rates are those of two free molecules, so they don't give a chance of sticking to a surface. The reaction was listed by rule, so the same pair may react faster in another way, and its molecules may never have been made. A complex may be held by a cap, and needn't be the lowest. Formulas show which atoms were joined at the start, and no multiple bonds.", "method": {"program": "PySCF 2.15.1, in Gaussian basis sets with density fitting. Elements beyond Kr have scalar-relativistic core potentials, and lighter ones no relativity.", "search": "The learned potential OrbMol-v2 searched each molecule's shapes, conformers and spins. It sought the path from random guesses with the bonds half made, and by drawing the free molecules together, and followed each saddle down on both sides. Isomers of one complex are taken to interconvert freely.", "structures": "The lowest few forms of each molecule and the lowest path's saddles were relaxed in ωB97X-D3(BJ), in def2-TZVP with def2-SVP on C and H. So were that path's intermediates, and the reactants' complex and the deepest one where the potential binds them by over 34 kJ/mol, in one whole spin. That functional also gave the harmonic vibrations (by finite differences), the dipoles, the Mayer bond orders and the Hirshfeld charges, whose free atoms are spherical, spin-restricted Hartree–Fock ones.", "energies": "Single points on those structures in def2-TZVPD, with no counterpoise correction. ωB97M-V is the main method, and each molecule has the spin that is lowest in it. Open shells are unrestricted, and so is a singlet saddle, pair's complex or molecule with a partly filled d shell, where ωB97X-D3(BJ) finds that lower. Those states were tested for stability only in that functional, from which the others start. The d⁰ molecules of Cr, Ru and Os were tested too, unless a doubt says otherwise, but are taken as open shells only where all four functionals prefer that by 8 kJ/mol or more, since exact exchange favours it. Other singlet molecules are restricted and untested. r²SCAN has no exact exchange, and usually puts barriers too low. Spin–orbit coupling is left out, but for the levels of free O, OH and halogen atoms, which are from separate first-order PBE0 runs in our DFT code.", "thermal_terms": "Ideal gases at 1 bar, of rigid rotors with unscaled harmonic vibrations, each in one conformer. The entropy of modes under about 100 cm⁻¹ is damped by Grimme's formula. All the methods share these terms.", "rates": "Transition-state theory from the free reactants over each saddle, with Eckart's tunnelling. That is in series with their meeting, as hard spheres 5 Å across, and with the products' parting, by detailed balance with such a meeting (or for a single product, with its falling apart at kT/h). They're forward rates, in the limit of high pressure, with any complex in a steady state. An error of 10 kJ/mol changes one eightfold at 300 °C. The shared entropies' error can be tenfold too, and isn't in the spread."}, "known_errors": ["Against measurements on small molecules, ωB97M-V missed three of our five marks. Its reaction enthalpies are off by 7 kJ/mol on average (8%) in 27 cases with no transition metal, which passed, and by 20 (24%) in 14 with one, which missed. Its 16 rates of abstraction are off threefold on average, which passed. Its 12 other rates are off twentyfold, and their changes between like cases by 106%, which missed. The worst are its only two of transition metals: Ti(NMe2)4 with NH3 is ten million times too slow, for no known reason, and Fe(CO)4 with H2, which changes spin, 20,000 times too fast. Its 20 activation energies are off by 7 kJ/mol (42%), which missed. In that order CCSD(T), which lacks that Ti case, is off by 6%, 16%, elevenfold, eightfold and 21%. Four more cases have no calculated rate. Nearly all the rates are of silanes and germanes, and none is of Mo, W, Ru, Rh or Ir, nor of an exchange between centres, a silylation, an addition to an oxo or a transfer of O.", "In 47 random cases with a rate, most of them small, a separate search from other random starts gave one over ten times higher in 1 (2%), by 300,000 times, and over ten times lower in 2.", "DFT refines only the potential's lowest saddle for a stage, unless that fails. ", "No site's model was checked against a measurement on a surface. So a small difference between two sites may be chance."], "molecules": {"Si(CH3)2(N(CH3)2)2": {"spin": "singlet", "reacting_bonds": ["Si–N 1.73 Å, order 1.09"], "charges_e": ["Si +0.43"], "dipole_D": 0.1, "symmetry_number": 2}, "Si(NH2)4": {"spin": "singlet", "reacting_bonds": ["Si–N 1.72 Å, order 1.18"], "charges_e": ["Si +0.46"], "dipole_D": 0.01, "symmetry_number": 4}, "Si(CH3)2(NH2)(N(CH3)2)": {"spin": "singlet", "reacting_bonds": ["Si–N 1.73 Å, order 1.18"], "charges_e": ["Si +0.43"], "dipole_D": 0.47, "symmetry_number": 1}, "Si(NH2)3(N(CH3)2)": {"spin": "singlet", "reacting_bonds": ["Si–N 1.72 Å, order 1.11"], "charges_e": ["Si +0.47"], "dipole_D": 0.53, "symmetry_number": 1}}, "reaction_enthalpy_at_298_K_kJ_mol": {"ωB97M-V": 5.7, "PW6B95-D3(BJ)": 5.3, "PBE0-D3(BJ)": 5.6, "r²SCAN-D4": 5.8, "range": "0.5 kJ/mol, of values near zero", "signs": "agree"}, "of_which_zero_point_kJ_mol": -0.7, "reaction_entropy_at_298_K_J_mol_K": 21.4, "ωB97M-V_reaction_free_energy_at_1_bar_kJ_mol": {"100 °C": -2.4, "200 °C": -4.8, "300 °C": -7.3, "400 °C": -9.8}, "paths": [{"whole_spin": "singlet", "tries": 272, "path": "The lowest found. A lower one may exist.", "stages": [{"saddle_between": "the reactants' complex and an intermediate with both the old and the new bonds, by descents on the potential, whose saddle is like this one", "imaginary_mode_cm-1": "145i", "enthalpy_over_the_free_reactants_at_298_K_kJ_mol": {"ωB97M-V": 108.1, "PW6B95-D3(BJ)": 107.3, "PBE0-D3(BJ)": 114.6, "r²SCAN-D4": 114.1, "range": "7.3 kJ/mol, 7% of their mean size", "signs": "agree"}, "of_which_zero_point_kJ_mol": 13.1, "entropy_at_298_K_J_mol_K": -214.4, "parting": ["Si–N 1.82 Å, order 0.83", "Si–N 1.81 Å, order 0.99"], "forming": ["Si–N 2.67 Å, order 0.11", "Si–N 2.39 Å, order 0.28"], "charge_on_the_first_reactants_atoms_e": 0.08, "structure_Å": "C 0.00 0.00 0.00; H -0.90 0.53 0.38; H -0.35 -0.93 -0.49; H 0.60 -0.30 0.87; N 0.78 0.81 -0.91; C -0.01 1.24 -2.05; H 0.60 1.83 -2.75; H -0.41 0.37 -2.61; H -0.88 1.86 -1.75; Si 2.29 1.60 -0.51; C 3.07 0.48 0.76; H 2.76 -0.57 0.58; H 4.16 0.53 0.69; H 2.80 0.75 1.79; C 3.17 1.69 -2.16; H 3.18 2.69 -2.62; H 2.70 1.00 -2.88; H 4.22 1.38 -2.02; N 1.83 3.21 0.22; C 0.60 3.06 1.00; H 0.72 2.27 1.76; H 0.36 4.00 1.52; H -0.26 2.79 0.37; C 1.62 4.27 -0.77; H 2.53 4.44 -1.36; H 1.38 5.22 -0.26; H 0.79 4.04 -1.46; N 4.42 3.10 0.07; H 4.54 3.65 -0.78; H 5.33 2.70 0.28; Si 3.71 4.02 1.45; N 2.53 4.70 2.57; H 1.94 5.45 2.26; H 2.00 4.07 3.15; N 4.39 2.97 2.64; H 5.08 2.26 2.46; H 4.32 3.19 3.62; N 4.22 5.58 0.89; H 4.11 6.39 1.49; H 5.00 5.68 0.27"}, {"no_saddle_in_DFT": "The potential has one between an intermediate with both the old and the new bonds and the products' complex. DFT converged no saddle from it.", "electronic_energy_of_the_potentials_saddle_over_the_free_reactants_kJ_mol": {"ωB97M-V": 92.9, "PW6B95-D3(BJ)": 87.1, "PBE0-D3(BJ)": 93.6, "r²SCAN-D4": 95.1, "range": "8.0 kJ/mol, 9% of their mean size", "signs": "agree"}}], "lowest_complexes_found": [{"what": "the products' complex", "enthalpy_over_the_free_reactants_at_298_K_kJ_mol": {"ωB97M-V": -29.0, "PW6B95-D3(BJ)": -24.2, "PBE0-D3(BJ)": -32.5, "r²SCAN-D4": -30.6, "range": "8.3 kJ/mol, 29% of their mean size", "signs": "agree"}, "entropy_at_298_K_J_mol_K": -165.5, "parting": ["Si–N 4.15 Å, order 0.00", "Si–N 3.71 Å, order 0.00"], "forming": ["Si–N 1.72 Å, order 1.21", "Si–N 1.73 Å, order 1.02"], "charge_on_the_first_reactants_atoms_e": 0.03}, {"what": "an intermediate with both the old and the new bonds", "enthalpy_over_the_free_reactants_at_298_K_kJ_mol": {"ωB97M-V": 98.3, "PW6B95-D3(BJ)": 94.3, "PBE0-D3(BJ)": 99.8, "r²SCAN-D4": 103.2, "range": "8.9 kJ/mol, 9% of their mean size", "signs": "agree"}, "entropy_at_298_K_J_mol_K": -225.8, "parting": ["Si–N 1.92 Å, order 0.70", "Si–N 1.92 Å, order 0.80"], "forming": ["Si–N 2.10 Å, order 0.57", "Si–N 1.94 Å, order 0.65"], "charge_on_the_first_reactants_atoms_e": 0.07}]}], "rates": {"°C": [100, 200, 300, 400], "log10_rate_constant_cm3_per_molecule_and_s": {"ωB97M-V": [-32.7, -29.4, -27.1, -25.5], "PW6B95-D3(BJ)": [-32.6, -29.3, -27.1, -25.5], "PBE0-D3(BJ)": [-33.7, -30.1, -27.7, -26.0], "r²SCAN-D4": [-33.6, -30.0, -27.7, -26.0], "range": [1.1, 0.8, 0.6, 0.5]}, "ωB97M-V_log10_chance_per_collision": [-23.2, -19.9, -17.7, -16.1], "ωB97M-V_limited_at_300_°C_by": "a saddle", "ωB97M-V_tunnelling_factor_at_the_highest_saddle": [1.0, 1.0, 1.0, 1.0]}, "doubts": ["Some of these results are doubtful; see the notes after them."], "notes_on_the_results": {"doubts": ["A stage of the singlet path has no saddle in DFT, and its rate takes that stage to be no bottleneck."]}, "run_times": ["search over shapes, conformers and spins, with the learned potential OrbMol-v2 (27 atoms): 131 s on 16 vCPUs (AMD EPYC).", "ωB97X-D3(BJ) relaxations and vibrations, and single points in four functionals, in PySCF, 4 runs (13 to 27 atoms): 249 to 2,065 s each on 8 vCPUs (AMD EPYC, Intel Xeon).", "search over shapes, conformers and spins, with the learned potential OrbMol-v2, 3 runs (13 to 21 atoms): 44 to 90 s each on 4 vCPUs (AMD EPYC).", "search for a reaction's path, with the learned potential OrbMol-v2, 2 runs (40 atoms): 2,226 to 2,679 s each on 16 vCPUs (Intel Xeon).", "ωB97X-D3(BJ) saddle search and vibrations, and single points in four functionals, in PySCF, 2 runs (40 atoms): 4,998 to 13,818 s each on 32 vCPUs (AMD EPYC).", "ωB97X-D3(BJ) relaxation of a complex, its vibrations, and single points in four functionals, in PySCF, 2 runs (40 atoms): 3,705 to 4,369 s each on 32 vCPUs (AMD EPYC)."]}